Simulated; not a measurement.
{"material": "Pmn2₁ Cu₂MgSiS₄(010) on P-3m1 GeSb₄Te₇(0001)", "family": "junctions of semiconductors and insulators", "design": {"substrate": "GeSb4Te7", "film": "Cu2MgSiS4", "fit": 1}, "method": "Our DFT code. r²SCAN+rVV10 with PAW at 480 eV and a dipole correction, on two stoichiometric slabs that meet at one interface, in vacuum. A metal's slab is about 12 Å thick, and another's about 18 to 22 Å, or less in the densest crystals. The learned potential PET-MAD, with D3, thins the strained film, relaxes each slab's far face, and searches the placings of a few stored endings. It moves a magnetic metal, and some other magnets, only as a whole, and those thin as a usual metal does. For up to three pairs of endings, DFT then relaxes up to 6 Å on each side of the interface, with the rest of the film rigid, and the same atoms of each slab alone. The values are those of the pair with the highest work of separation less the cost of its two cuts, which is the potential's less what the bare slabs gain in DFT. Band edges are the unstrained bulk crystals' in HSE06, plus spin–orbit shifts from r²SCAN in VASP where an element is as heavy as Cu (in a magnet, only with Se, Br, Te or I). They are lined up by the atoms' potentials in each slab's middle, and followed to the interface along any field there. Where a metal's carriers enter r²SCAN's own bands, they are read just behind the relaxed atoms. The crystals were relaxed once beforehand in VASP's r²SCAN+rVV10, and PET-MAD ranked their faces.", "check_against_measurements": {"summary": "The valence offsets were compared with published measurements on 103 pairs, whatever face was measured, and the conduction offsets on 40, many of them derived from measured gaps. They were 0.91 and 0.93 eV off (root mean square). Half of the valence offsets were within 0.38 eV, but 19 missed by over 1 eV, and the worst by 3.9 eV. Sorted afterwards, those with a face that is said to be made neutral by a partly filled plane, or with a warning of a field, did no better than predicting no change, and those with a gap of over 6 eV were about 1.2 eV off. The work and the dipole are unchecked. About a fifth of the library was added after this comparison: most of its magnets, ordered alloys and semimetals, every crystal of over 24 atoms, and those with Pr, Nd or a noble gas.", "properties": {"valence offset": {"bar": "missed, with a mean error in a change of 0.92 eV, against a bar of 0.35 and 1.76 for predicting no change", "least_change_taken_as_resolved": "0.95 eV"}, "conduction offset": {"bar": "missed, with a mean error in a change of 0.70 eV, against a bar of 0.35 and 1.42 for predicting no change", "least_change_taken_as_resolved": "0.95 eV"}}}, "no_result": "The band edges of bulk GeSb₄Te₇ couldn't be calculated, so no DFT was run on the interface. The electrons did not reach self-consistency.", "run_times": ["r²SCAN+rVV10 potentials and edges of a bulk crystal in our DFT code, 2 runs (12 to 16 atoms): 17 to 19 s each on 16 vCPUs (AMD EPYC, Intel Xeon).", "HSE06 band edges of a bulk crystal in our DFT code, 2 runs (12 to 16 atoms): 22 to 36 s each on 16 vCPUs (AMD EPYC, Intel Xeon).", "structure search with the learned potential PET-MAD and D3 (168 atoms): 389 s on 16 vCPUs (AMD EPYC)."]}